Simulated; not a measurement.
{"film": "ZrAl3", "about": "The clean faces of a conductor for atomic layer deposition.", "method": "Plane-wave PAW DFT, with no Hubbard U or spin–orbit coupling. rev-vdW-DF2 made the structures, and the other functionals are single points on those. Each energy had a search for lower electronic states, and is extrapolated to no smearing. optB88-vdW is close kin to rev-vdW-DF2, so their agreement shows little, and RPBE has no dispersion, which leaves layered and molecular crystals strained or unbound. Each slab is at least 12 Å thick, with the same ending on both sides and its middle held, and was shaken and relaxed in the face's smallest cell, so no larger reconstruction was searched. optB88-vdW and RPBE have spin on a slab only where rev-vdW-DF2 found a moment. Only up to nine faces with the smallest cells were tried, and none whose two sides can't be alike. Surface energies are at the middle of the range of chemical potentials, whose limits are where the film lies beside its neighbours among the solids that were calculated, by each functional's static energies. The indices are those of a cell with sides of 4.007, 4.007 and 17.296 Å.", "lab_check": "These surface energies and work functions haven't been checked against measurements.", "crystal_in_rev-vdW-DF2": {"space_group": "I4/mmm (139)", "cell_of_the_indices": {"a_Å": 4.007, "b_Å": 4.007, "c_Å": 17.296, "alpha": 90.0, "beta": 90.0, "gamma": 90.0}}, "Al-poor_and_rich_neighbours": {"rev-vdW-DF2": ["ZrAl2", "Al"], "r²SCAN+rVV10": ["ZrAl2", "Al"], "optB88-vdW": ["ZrAl2", "Al"], "RPBE": ["ZrAl2", "Al"]}, "faces": [{"face": "(110), ending 2", "outer_planes_as_cut_with_their_depths_in_Å": "Al4 0.0; Al2Zr2 1.4; Al4 2.8; Al2Zr2 4.3", "cell_in_Å²": 49.0, "surface_energy_in_J/m²": {"rev-vdW-DF2": 1.42, "r²SCAN+rVV10": 1.53, "optB88-vdW": 1.29, "RPBE": 1.18}, "rev-vdW-DF2_at_the_Al-poor_and_rich_limits": [1.54, 1.3], "work_function_in_eV": {"rev-vdW-DF2": 4.23, "r²SCAN+rVV10": 4.18, "optB88-vdW": 4.23, "RPBE": 4.0}, "largest_move_in_rev-vdW-DF2_in_Å": 0.35}, {"face": "(112), ending 3", "outer_planes_as_cut_with_their_depths_in_Å": "Al2 0.0; Zr 0.6; Al 0.7; Al2 1.3", "cell_in_Å²": 51.6, "surface_energy_in_J/m²": {"rev-vdW-DF2": 1.49, "r²SCAN+rVV10": 1.61, "optB88-vdW": 1.36, "RPBE": 1.22}, "rev-vdW-DF2_at_the_Al-poor_and_rich_limits": [1.54, 1.43], "work_function_in_eV": {"rev-vdW-DF2": 4.3, "r²SCAN+rVV10": 4.25, "optB88-vdW": 4.29, "RPBE": 4.06}, "largest_move_in_rev-vdW-DF2_in_Å": 0.27}, {"face": "(001), ending 1", "outer_planes_as_cut_with_their_depths_in_Å": "Al2 0.0; Al 2.2; Zr 2.3; Al2 4.3", "cell_in_Å²": 16.1, "surface_energy_in_J/m²": {"rev-vdW-DF2": 1.56, "r²SCAN+rVV10": 1.68, "optB88-vdW": 1.46, "RPBE": 1.36}, "rev-vdW-DF2_at_the_Al-poor_and_rich_limits": [1.74, 1.38], "work_function_in_eV": {"rev-vdW-DF2": 4.34, "r²SCAN+rVV10": 4.26, "optB88-vdW": 4.34, "RPBE": 4.11}, "largest_move_in_rev-vdW-DF2_in_Å": 0.1}, {"face": "(112), ending 1", "outer_planes_as_cut_with_their_depths_in_Å": "Al2 0.0; AlZr 0.7; Al2 1.3; AlZr 2.0", "cell_in_Å²": 51.6, "surface_energy_in_J/m²": {"rev-vdW-DF2": 1.6, "r²SCAN+rVV10": 1.73, "optB88-vdW": 1.48, "RPBE": 1.33}, "rev-vdW-DF2_at_the_Al-poor_and_rich_limits": [1.66, 1.55], "work_function_in_eV": {"rev-vdW-DF2": 4.35, "r²SCAN+rVV10": 4.3, "optB88-vdW": 4.35, "RPBE": 4.11}, "largest_move_in_rev-vdW-DF2_in_Å": 0.46}, {"face": "(001), ending 3", "outer_planes_as_cut_with_their_depths_in_Å": "Al2 0.0; Zr 2.1; Al 2.2; Al2 4.3", "cell_in_Å²": 16.1, "surface_energy_in_J/m²": {"rev-vdW-DF2": 1.62, "r²SCAN+rVV10": 1.75, "optB88-vdW": 1.5, "RPBE": 1.39}, "rev-vdW-DF2_at_the_Al-poor_and_rich_limits": [1.8, 1.43], "work_function_in_eV": {"rev-vdW-DF2": 4.42, "r²SCAN+rVV10": 4.34, "optB88-vdW": 4.43, "RPBE": 4.18}, "largest_move_in_rev-vdW-DF2_in_Å": 0.03}, {"face": "(103), ending 5", "outer_planes_as_cut_with_their_depths_in_Å": "Al 0.0; Al 0.4; Al 0.8; Al 1.2", "cell_in_Å²": 42.2, "surface_energy_in_J/m²": {"rev-vdW-DF2": 1.63, "r²SCAN+rVV10": 1.76, "optB88-vdW": 1.5, "RPBE": 1.4}, "rev-vdW-DF2_at_the_Al-poor_and_rich_limits": [1.8, 1.45], "work_function_in_eV": {"rev-vdW-DF2": 4.45, "r²SCAN+rVV10": 4.41, "optB88-vdW": 4.46, "RPBE": 4.23}, "largest_move_in_rev-vdW-DF2_in_Å": 0.54}, {"face": "(103), ending 6", "outer_planes_as_cut_with_their_depths_in_Å": "Al 0.0; Al 0.4; Al 0.8; Al 1.2", "cell_in_Å²": 42.2, "surface_energy_in_J/m²": {"rev-vdW-DF2": 1.64, "r²SCAN+rVV10": 1.77, "optB88-vdW": 1.51, "RPBE": 1.41}, "rev-vdW-DF2_at_the_Al-poor_and_rich_limits": [1.74, 1.53], "work_function_in_eV": {"rev-vdW-DF2": 4.25, "r²SCAN+rVV10": 4.19, "optB88-vdW": 4.26, "RPBE": 4.02}, "largest_move_in_rev-vdW-DF2_in_Å": 0.65}, {"face": "(101), ending 1", "outer_planes_as_cut_with_their_depths_in_Å": "Al 0.0; Al 0.5; Al 1.0; Al 1.5", "cell_in_Å²": 35.6, "surface_energy_in_J/m²": {"rev-vdW-DF2": 1.7, "r²SCAN+rVV10": 1.88, "optB88-vdW": 1.58, "RPBE": 1.47}, "rev-vdW-DF2_at_the_Al-poor_and_rich_limits": [1.91, 1.5], "work_function_in_eV": {"rev-vdW-DF2": 4.73, "r²SCAN+rVV10": 4.73, "optB88-vdW": 4.74, "RPBE": 4.52}, "largest_move_in_rev-vdW-DF2_in_Å": 0.34}, {"face": "(101), ending 2", "outer_planes_as_cut_with_their_depths_in_Å": "Al 0.0; Al 0.5; Al 1.0; Al 1.5", "cell_in_Å²": 35.6, "surface_energy_in_J/m²": {"rev-vdW-DF2": 1.76, "r²SCAN+rVV10": 1.92, "optB88-vdW": 1.64, "RPBE": 1.53}, "rev-vdW-DF2_at_the_Al-poor_and_rich_limits": [1.89, 1.64], "work_function_in_eV": {"rev-vdW-DF2": 4.22, "r²SCAN+rVV10": 4.15, "optB88-vdW": 4.23, "RPBE": 4.0}, "largest_move_in_rev-vdW-DF2_in_Å": 0.41}, {"face": "(101), ending 4", "outer_planes_as_cut_with_their_depths_in_Å": "Al 0.0; Al 0.5; Zr 1.0; Al 1.5", "cell_in_Å²": 35.6, "surface_energy_in_J/m²": {"rev-vdW-DF2": 1.78, "r²SCAN+rVV10": 1.92, "optB88-vdW": 1.65, "RPBE": 1.5}, "rev-vdW-DF2_at_the_Al-poor_and_rich_limits": [1.73, 1.82], "work_function_in_eV": {"rev-vdW-DF2": 4.25, "r²SCAN+rVV10": 4.18, "optB88-vdW": 4.25, "RPBE": 4.0}, "largest_move_in_rev-vdW-DF2_in_Å": 0.64}, {"face": "(103), ending 7", "outer_planes_as_cut_with_their_depths_in_Å": "Al 0.0; Al 0.4; Al 0.8; Zr 1.2", "cell_in_Å²": 42.2, "surface_energy_in_J/m²": {"rev-vdW-DF2": 1.79, "r²SCAN+rVV10": 1.95, "optB88-vdW": 1.66, "RPBE": 1.54}, "rev-vdW-DF2_at_the_Al-poor_and_rich_limits": [1.82, 1.75], "work_function_in_eV": {"rev-vdW-DF2": 4.4, "r²SCAN+rVV10": 4.36, "optB88-vdW": 4.41, "RPBE": 4.16}, "largest_move_in_rev-vdW-DF2_in_Å": 0.23}, {"face": "(101), ending 7", "outer_planes_as_cut_with_their_depths_in_Å": "Al 0.0; Zr 0.5; Al 1.0; Al 1.5", "cell_in_Å²": 35.6, "surface_energy_in_J/m²": {"rev-vdW-DF2": 1.82, "r²SCAN+rVV10": 1.98, "optB88-vdW": 1.7, "RPBE": 1.54}, "rev-vdW-DF2_at_the_Al-poor_and_rich_limits": [1.86, 1.78], "work_function_in_eV": {"rev-vdW-DF2": 4.42, "r²SCAN+rVV10": 4.38, "optB88-vdW": 4.42, "RPBE": 4.16}, "largest_move_in_rev-vdW-DF2_in_Å": 0.18}, {"face": "(112), ending 2", "outer_planes_as_cut_with_their_depths_in_Å": "AlZr 0.0; Al2 0.7; AlZr 1.3; Al2 2.0", "cell_in_Å²": 51.6, "surface_energy_in_J/m²": {"rev-vdW-DF2": 1.86, "r²SCAN+rVV10": 2.0, "optB88-vdW": 1.74, "RPBE": 1.56}, "rev-vdW-DF2_at_the_Al-poor_and_rich_limits": [1.81, 1.92], "work_function_in_eV": {"rev-vdW-DF2": 4.19, "r²SCAN+rVV10": 4.09, "optB88-vdW": 4.18, "RPBE": 3.89}, "largest_move_in_rev-vdW-DF2_in_Å": 0.29}, {"face": "(001), ending 2", "outer_planes_as_cut_with_their_depths_in_Å": "Al 0.0; Zr 0.1; Al2 2.2; Zr 4.2", "cell_in_Å²": 16.1, "surface_energy_in_J/m²": {"rev-vdW-DF2": 1.88, "r²SCAN+rVV10": 2.04, "optB88-vdW": 1.77, "RPBE": 1.6}, "rev-vdW-DF2_at_the_Al-poor_and_rich_limits": [1.7, 2.06], "work_function_in_eV": {"rev-vdW-DF2": 4.27, "r²SCAN+rVV10": 4.22, "optB88-vdW": 4.26, "RPBE": 4.0}, "largest_move_in_rev-vdW-DF2_in_Å": 0.1}, {"face": "(101), ending 3", "outer_planes_as_cut_with_their_depths_in_Å": "Al 0.0; Al 0.5; Al 1.0; Zr 1.5", "cell_in_Å²": 35.6, "surface_energy_in_J/m²": {"rev-vdW-DF2": 1.92, "r²SCAN+rVV10": 2.11, "optB88-vdW": 1.8, "RPBE": 1.67}, "rev-vdW-DF2_at_the_Al-poor_and_rich_limits": [1.96, 1.88], "work_function_in_eV": {"rev-vdW-DF2": 4.69, "r²SCAN+rVV10": 4.7, "optB88-vdW": 4.7, "RPBE": 4.48}, "largest_move_in_rev-vdW-DF2_in_Å": 0.21}, {"face": "(112), ending 4", "outer_planes_as_cut_with_their_depths_in_Å": "AlZr 0.0; Al2 0.7; AlZr 1.4; Al2 2.1", "cell_in_Å²": 51.6, "surface_energy_in_J/m²": {"rev-vdW-DF2": 1.96, "r²SCAN+rVV10": 2.13, "optB88-vdW": 1.84, "RPBE": 1.66}, "rev-vdW-DF2_at_the_Al-poor_and_rich_limits": [1.91, 2.02], "work_function_in_eV": {"rev-vdW-DF2": 4.29, "r²SCAN+rVV10": 4.22, "optB88-vdW": 4.29, "RPBE": 4.01}, "largest_move_in_rev-vdW-DF2_in_Å": 0.23}, {"face": "(103), ending 4", "outer_planes_as_cut_with_their_depths_in_Å": "Zr 0.0; Al 0.4; Al 0.8; Al 1.2", "cell_in_Å²": 42.2, "surface_energy_in_J/m²": {"rev-vdW-DF2": 1.98, "r²SCAN+rVV10": 2.14, "optB88-vdW": 1.86, "RPBE": 1.71}, "rev-vdW-DF2_at_the_Al-poor_and_rich_limits": [1.95, 2.02], "work_function_in_eV": {"rev-vdW-DF2": 3.79, "r²SCAN+rVV10": 3.62, "optB88-vdW": 3.8, "RPBE": 3.46}, "largest_move_in_rev-vdW-DF2_in_Å": 0.48}, {"face": "(103), ending 3", "outer_planes_as_cut_with_their_depths_in_Å": "Al 0.0; Zr 0.5; Al 0.8; Al 1.2", "cell_in_Å²": 42.2, "surface_energy_in_J/m²": {"rev-vdW-DF2": 2.0, "r²SCAN+rVV10": 2.18, "optB88-vdW": 1.87, "RPBE": 1.74}, "rev-vdW-DF2_at_the_Al-poor_and_rich_limits": [2.03, 1.96], "work_function_in_eV": {"rev-vdW-DF2": 4.36, "r²SCAN+rVV10": 4.29, "optB88-vdW": 4.37, "RPBE": 4.08}, "largest_move_in_rev-vdW-DF2_in_Å": 0.31}, {"face": "(101), ending 5", "outer_planes_as_cut_with_their_depths_in_Å": "Al 0.0; Zr 0.5; Al 1.0; Zr 1.4", "cell_in_Å²": 35.6, "surface_energy_in_J/m²": {"rev-vdW-DF2": 2.02, "r²SCAN+rVV10": 2.19, "optB88-vdW": 1.9, "RPBE": 1.73}, "rev-vdW-DF2_at_the_Al-poor_and_rich_limits": [1.9, 2.15], "work_function_in_eV": {"rev-vdW-DF2": 4.32, "r²SCAN+rVV10": 4.25, "optB88-vdW": 4.31, "RPBE": 4.03}, "largest_move_in_rev-vdW-DF2_in_Å": 0.22}, {"face": "(110), ending 1", "outer_planes_as_cut_with_their_depths_in_Å": "Al2Zr2 0.0; Al4 1.4; Al2Zr2 2.8; Al4 4.3", "cell_in_Å²": 49.0, "surface_energy_in_J/m²": {"rev-vdW-DF2": 2.16, "r²SCAN+rVV10": 2.34, "optB88-vdW": 2.04, "RPBE": 1.85}, "rev-vdW-DF2_at_the_Al-poor_and_rich_limits": [2.04, 2.28], "work_function_in_eV": {"rev-vdW-DF2": 4.08, "r²SCAN+rVV10": 3.96, "optB88-vdW": 4.08, "RPBE": 3.75}, "largest_move_in_rev-vdW-DF2_in_Å": 0.23}, {"face": "(103), ending 8", "outer_planes_as_cut_with_their_depths_in_Å": "Al 0.0; Al 0.4; Zr 0.8; Al 1.2", "cell_in_Å²": 42.2, "surface_energy_in_J/m²": {"rev-vdW-DF2": 2.17, "r²SCAN+rVV10": 2.36, "optB88-vdW": 2.04, "RPBE": 1.9}, "rev-vdW-DF2_at_the_Al-poor_and_rich_limits": [2.14, 2.21], "work_function_in_eV": {"rev-vdW-DF2": 3.94, "r²SCAN+rVV10": 3.81, "optB88-vdW": 3.95, "RPBE": 3.65}, "largest_move_in_rev-vdW-DF2_in_Å": 0.28, "magnetic_in": ["r²SCAN+rVV10"]}, {"face": "(101), ending 8", "outer_planes_as_cut_with_their_depths_in_Å": "Zr 0.0; Al 0.5; Al 1.0; Al 1.5", "cell_in_Å²": 35.6, "surface_energy_in_J/m²": {"rev-vdW-DF2": 2.18, "r²SCAN+rVV10": 2.38, "optB88-vdW": 2.06, "RPBE": 1.89}, "rev-vdW-DF2_at_the_Al-poor_and_rich_limits": [2.14, 2.22], "work_function_in_eV": {"rev-vdW-DF2": 3.73, "r²SCAN+rVV10": 3.56, "optB88-vdW": 3.73, "RPBE": 3.4}, "largest_move_in_rev-vdW-DF2_in_Å": 0.27}, {"face": "(103), ending 1", "outer_planes_as_cut_with_their_depths_in_Å": "Al 0.0; Zr 0.4; Al 0.8; Zr 1.3", "cell_in_Å²": 42.2, "surface_energy_in_J/m²": {"rev-vdW-DF2": 2.2, "r²SCAN+rVV10": 2.4, "optB88-vdW": 2.08, "RPBE": 1.91}, "rev-vdW-DF2_at_the_Al-poor_and_rich_limits": [2.1, 2.31], "work_function_in_eV": {"rev-vdW-DF2": 4.08, "r²SCAN+rVV10": 3.98, "optB88-vdW": 4.09, "RPBE": 3.77}, "largest_move_in_rev-vdW-DF2_in_Å": 0.22, "magnetic_in": ["r²SCAN+rVV10"]}, {"face": "(001), ending 4", "outer_planes_as_cut_with_their_depths_in_Å": "Zr 0.0; Al 0.1; Al2 2.3; Al 4.4", "cell_in_Å²": 16.1, "surface_energy_in_J/m²": {"rev-vdW-DF2": 2.34, "r²SCAN+rVV10": 2.5, "optB88-vdW": 2.23, "RPBE": 2.0}, "rev-vdW-DF2_at_the_Al-poor_and_rich_limits": [2.15, 2.52], "work_function_in_eV": {"rev-vdW-DF2": 4.22, "r²SCAN+rVV10": 4.08, "optB88-vdW": 4.21, "RPBE": 3.87}, "largest_move_in_rev-vdW-DF2_in_Å": 0.04, "magnetic_in": ["r²SCAN+rVV10"]}, {"face": "(101), ending 6", "outer_planes_as_cut_with_their_depths_in_Å": "Zr 0.0; Al 0.5; Zr 0.9; Al 1.4", "cell_in_Å²": 35.6, "surface_energy_in_J/m²": {"rev-vdW-DF2": 2.35, "r²SCAN+rVV10": 2.54, "optB88-vdW": 2.24, "RPBE": 2.02}, "rev-vdW-DF2_at_the_Al-poor_and_rich_limits": [2.15, 2.56], "work_function_in_eV": {"rev-vdW-DF2": 3.59, "r²SCAN+rVV10": 3.39, "optB88-vdW": 3.59, "RPBE": 3.2}, "largest_move_in_rev-vdW-DF2_in_Å": 0.11, "magnetic_in": ["r²SCAN+rVV10"]}, {"face": "(103), ending 2", "outer_planes_as_cut_with_their_depths_in_Å": "Zr 0.0; Al 0.5; Zr 0.9; Al 1.3", "cell_in_Å²": 42.2, "surface_energy_in_J/m²": {"rev-vdW-DF2": 2.42, "r²SCAN+rVV10": 2.63, "optB88-vdW": 2.3, "RPBE": 2.1}, "rev-vdW-DF2_at_the_Al-poor_and_rich_limits": [2.24, 2.59], "work_function_in_eV": {"rev-vdW-DF2": 3.63, "r²SCAN+rVV10": 3.42, "optB88-vdW": 3.63, "RPBE": 3.24}, "largest_move_in_rev-vdW-DF2_in_Å": 0.19}], "lowest": {"rev-vdW-DF2": "(110), ending 2", "r²SCAN+rVV10": "(110), ending 2", "optB88-vdW": "(110), ending 2", "RPBE": "(110), ending 2"}, "lowest_slab_in_rev-vdW-DF2": {"cell": {"a_Å": 5.667, "b_Å": 9.1, "c_Å": 28.0, "alpha": 90.0, "beta": 90.0, "gamma": 108.142}, "fractional_positions": "Al 0.2508 0.0001 0.2122; Al 0.7493 0.0000 0.2122; Al 0.5001 0.5001 0.2239; Al 0.0001 0.5000 0.2239; Zr 0.1197 0.2394 0.2656; Zr 0.8804 0.7607 0.2656; Al 0.3803 0.7605 0.2529; Al 0.6198 0.2395 0.2529; Al 0.7481 0.0000 0.3132; Al 0.2520 0.0000 0.3132; Al 0.0000 0.5000 0.3188; Al 0.5001 0.5001 0.3188; Zr 0.6170 0.2341 0.3655; Zr 0.3830 0.7660 0.3655; Al 0.8759 0.7517 0.3658; Al 0.1241 0.2483 0.3658; Al 0.2519 0.0000 0.4167; Al 0.7481 0.0000 0.4167; Al 0.5000 0.5000 0.4171; Al 0.0000 0.5000 0.4171; Zr 0.1187 0.2374 0.4673; Zr 0.8813 0.7626 0.4673; Al 0.3749 0.7499 0.4673; Al 0.6251 0.2501 0.4673; Al 0.7482 0.0000 0.5179; Al 0.2521 0.0000 0.5178; Al 0.0001 0.5000 0.5174; Al 0.5001 0.5000 0.5174; Zr 0.6172 0.2340 0.5690; Zr 0.3833 0.7659 0.5690; Al 0.8762 0.7517 0.5688; Al 0.1244 0.2482 0.5688; Al 0.2524 0.0000 0.6214; Al 0.7485 0.9999 0.6214; Al 0.5004 0.5000 0.6158; Al 0.0004 0.4999 0.6158; Zr 0.1202 0.2393 0.6690; Zr 0.8810 0.7606 0.6690; Al 0.3809 0.7604 0.6817; Al 0.6203 0.2395 0.6817; Al 0.7498 0.9999 0.7223; Al 0.2513 0.9999 0.7223; Al 0.0006 0.4999 0.7107; Al 0.5006 0.5000 0.7107"}, "run_times": ["rev-vdW-DF2 relaxation of a slab, 26 runs (14 to 44 atoms): 17 to 113 s each on 16 vCPUs (AMD EPYC, Intel Xeon).", "rev-vdW-DF2 single point, with a search for lower electronic states, 26 runs (14 to 44 atoms): 33 to 342 s each on 16 vCPUs (AMD EPYC, Intel Xeon).", "r²SCAN+rVV10 single point, with a search for lower electronic states, 26 runs (14 to 44 atoms): 51 to 947 s each on 16 vCPUs (AMD EPYC, Intel Xeon).", "optB88-vdW single point, with a search for lower electronic states, 26 runs (14 to 44 atoms): 11 to 48 s each on 16 vCPUs (AMD EPYC, Intel Xeon).", "RPBE single point, with a search for lower electronic states, 26 runs (14 to 44 atoms): 11 to 90 s each on 16 vCPUs (AMD EPYC, Intel Xeon)."]}